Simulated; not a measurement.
{"formula": "Tl2Cu2TiTe4", "space_group": "C222", "property": "band gap", "method": {"name": "HSE06, without phonons or spin–orbit coupling, but for the values that name the coupling", "program": "dft", "known_error": "In our tests on 56 compounds of Tl, Pb or Bi, HSE06 without spin–orbit coupling missed the measured gap by 0.5 eV on average, and was usually too wide."}, "notes": ["HSE06's band edges were sought on its k-mesh, at points where the ground state's bands lie at or near their edges, and where its own levels pointed to a narrower gap. So a place that symmetry doesn't fix is usually taken from those bands, and is only rough.", "The change that spin–orbit coupling makes to the gap is from HSE06 made self-consistent with it.", "In our tests on 16 gaps under 4 eV, HSE06 with the coupling was 0.2 eV narrower than measured on average, and it can be 1 eV narrower in an ionic crystal.", "Coordinates of k are in the reciprocal axes of the conventional cell."], "structure": {"cell": {"a": 5.956, "b": 14.275, "c": 5.955}, "sites": [["Tl", "4k", 0.25, 0.25, 0.2319], ["Cu", "2a", 0, 0, 0], ["Cu", "2c", 0.5, 0, 0.5], ["Ti", "2b", 0, 0.5, 0], ["Te", "8l", 0.2476, 0.1064, 0.747]], "relaxed_in": "r²SCAN+rVV10", "starting_structure": "a guess, made by putting other elements into another crystal's structure, and relaxing or resizing it with learned potentials"}, "values": {"band_gap_eV": 1.16, "gap_type": "indirect", "valence_top_at": "zone-boundary point k = (0, 0, 0.5)", "conduction_bottom_at": "near k = (0, 1, 0.29)", "least_direct_gap_eV": 1.42, "least_direct_gap_at": "zone-boundary point k = (0, 0, 0.5)", "band_gap_with_spin_orbit_eV": 0.9, "least_direct_gap_with_spin_orbit_eV": 1.35}, "ground_state": {"method": "r²SCAN+rVV10", "program": "dft", "energy_above_hull_meV_per_atom": 0, "band_gap_eV": 0.81, "band_gap_with_spin_orbit_eV": 0.57, "magnetic_order": "none"}, "run_times": {"this_property": ["HSE06 single point with band energies, 2 runs (9 atoms): 31 s (3×3×3 k-mesh, bands at 4 k-points) and 75 s (75 k-points, bands at 11 k-points) on 16 vCPUs (Intel Xeon).", "HSE06 single point (9 atoms, 75 k-points): 42 s on 16 vCPUs (Intel Xeon).", "HSE06+SOC single point with band energies (9 atoms, 3×3×3 k-mesh, bands at 4 k-points): 2.6 min on 32 vCPUs (Intel Xeon).", "Together these used 2.1 vCPU-hours."]}}